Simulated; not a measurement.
{"series": "Adsorption of N2O on metals with adsorbed O", "what_changes": "the metal, with its usual cover of O", "about": "These values are gathered from the members' own records, and the series may have further members that aren't given here. A pair of members is compared in the methods that have both. The methods disagree on it if two put it in opposite orders, each by more than any stated margin, and it's otherwise too close to tell if one is within that margin. Signs are counted likewise. A percentage is null where the mean size is within the margin. Agreement between methods doesn't show that they're right.", "quantities": [{"quantity": "adsorption energy, in eV", "methods_and_checks": ["Plane-wave PAW DFT, with one adsorbate in a periodic slab's cell. A learned potential proposed the poses, r²SCAN+rVV10 relaxed the best, and the other functionals took its lowest structure, which they relaxed again on metals and left as it was elsewhere, so another form may be lower in them. Each value is for the lowest structure found in which the adsorbate stays whole, counted from the clean slab and the free adsorbate, and is negative for binding. A member that reacted in every start, or in effect in its lowest structure, is missing. Reactions weren't searched for and no barrier was calculated, so a member with no remark on a lower product may be only metastable too. Members can also differ in their cell, as each one's coverage shows, and unlike surfaces in their slab's thickness and in how fully they're ended."], "members": [{"member": "Mo(110), with half a layer of O in threefold hollows (2×1)", "note": "0.9 per nm²; N bonded to the surface's Mo at 2.05 Å; the search also met a lower product of a reaction, at -4.60 eV in r²SCAN+rVV10; its class is unchecked against measurements", "r²SCAN+rVV10": -1.1, "rev-vdW-DF2": -0.96, "vdW-DF2": -0.28}, {"member": "Ru(0001), with a quarter layer of O in hcp hollows (2×2)", "note": "1.0 per nm²; N bonded to the surface's Ru at 2.04 Å; the search also met a lower product of a reaction, at -3.88 eV in r²SCAN+rVV10; its class is unchecked against measurements", "r²SCAN+rVV10": -0.87, "rev-vdW-DF2": -0.77, "vdW-DF2": -0.49}, {"member": "W(110), with half a layer of O in threefold hollows (2×1)", "note": "0.9 per nm²; N bonded to the surface's W at 2.04 Å; the search also met a lower product of a reaction, at -4.84 eV in r²SCAN+rVV10; its class is unchecked against measurements", "r²SCAN+rVV10": -1.33, "rev-vdW-DF2": -1.19}, {"member": "Ir(111), with a quarter layer of O in fcc hollows (2×2)", "note": "1.0 per nm²; N bonded to the surface's Ir at 2.00 Å; the search also met a lower product of a reaction, at -2.41 eV in r²SCAN+rVV10; its class is unchecked against measurements", "r²SCAN+rVV10": -0.69, "rev-vdW-DF2": -0.57, "vdW-DF2": -0.25}], "agreement": {"margin": 0.05, "all methods": {"on_each_member's_sign": {"agree": 4, "disagree": 0}, "on_each_pair's_order": {"agree": 4, "disagree": 1, "too_close_to_tell": 1}}, "rev-vdW-DF2 against r²SCAN+rVV10": {"on_each_member's_sign": {"agree": 4, "disagree": 0}, "on_each_pair's_order": {"agree": 6, "disagree": 0}, "mean_difference": 0.125, "mean_absolute_difference_as_percent_of_the_mean_size": 12.5, "mean_absolute_difference_in_changes_between_members_as_percent_of_their_mean_size": 6.5}, "vdW-DF2 against r²SCAN+rVV10": {"on_each_member's_sign": {"agree": 3, "disagree": 0}, "on_each_pair's_order": {"agree": 1, "disagree": 1, "too_close_to_tell": 1}, "mean_difference": 0.547, "mean_absolute_difference_as_percent_of_the_mean_size": 61.7, "mean_absolute_difference_in_changes_between_members_as_percent_of_their_mean_size": 107.3}}}]}